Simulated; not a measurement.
{"material": "Cmcm Gd₃NbO₇(100) on F-43m AlSb(110)", "family": "junctions of semiconductors and insulators", "design": {"substrate": "AlSb", "film": "Gd3NbO7", "fit": 1}, "method": "One abrupt interface between two stoichiometric slabs in vacuum, at 0 K, with the film strained to the substrate. Indices are on the axes of each space group's standard setting. Each crystal was relaxed beforehand in r²SCAN+rVV10 in VASP. The learned potential PET-MAD ranked its faces and endings, and with D3 chose the arrangement, and but for magnetic metals and some other magnets set the film's thinning and inner displacements and each slab's far face, which DFT holds as they are. r²SCAN+rVV10 in our DFT code (PAW, 480 eV, dipole correction) relaxed up to 6 Å on each side of the interface, and the same atoms of each slab alone, for up to three pairs of endings. The values are those of the pair with the highest work of separation less the cost of its two cuts, which is the potential's less what the bare slabs gain in DFT. Band edges are those of the unstrained bulk crystals in HSE06, plus any spin–orbit shift from r²SCAN in VASP, lined up by the atoms' potentials in each slab's middle, and followed to the interface along any field there.", "check_against_measurements": {"summary": "The valence offsets were compared with published measurements on 103 pairs, whatever face was measured, and the conduction offsets on 40, many of them derived from measured gaps. They were 0.91 and 0.93 eV off (root mean square). Half of the valence offsets were within 0.38 eV, but 19 missed by over 1 eV, and the worst by 3.9 eV. Sorted afterwards, those with a face that is said to be made neutral by a partly filled plane, or with a warning of a field, did no better than predicting no change, and those with a gap of over 6 eV were about 1.2 eV off. The work and the dipole are unchecked. About a fifth of the library was added after this comparison: most of its magnets, ordered alloys and semimetals, every crystal of over 24 atoms, and those with Pr, Nd or a noble gas.", "properties": {"valence offset": {"bar": "missed, with a mean error in a change of 0.92 eV, against a bar of 0.35 and 1.76 for predicting no change", "least_change_taken_as_resolved": "0.95 eV"}, "conduction offset": {"bar": "missed, with a mean error in a change of 0.70 eV, against a bar of 0.35 and 1.42 for predicting no change", "least_change_taken_as_resolved": "0.95 eV"}}}, "known_limit": "Where our DFT code holds a lanthanide's 4f shell in the core, it uses pslibrary's PAW files with an added f projector. That projector was set by agreement with VASP, so a repeat in VASP isn't wholly independent. Our DFT code often warns that a k-mesh, which is shifted off Γ, lacks the crystal's symmetry. For 107 bulk crystals with that warning, the HSE06 gaps were within 0.1 eV of VASP's. Its effect on the slabs is untested.", "warnings": ["The 4f electrons of Gd are held in the core, as for a trivalent atom, by pslibrary's PAW files with an added f projector that was set by agreement with VASP.", "Nothing tests how far the two crystals would react in time, or whether this interface could be grown. Other faces, endings or oxygen contents can give very different values."], "caution": "Some of these results are doubtful; see the notes after them.", "substrate": {"formula": "AlSb", "space_group": "F-43m", "lattice_lengths_A": [6.165, 6.165, 6.165], "face": "(110)", "cells_in_the_ending": 1, "outer_planes_before_relaxing": "AlSb, AlSb at 2.2 Å", "on_the_relaxed_bare_face": "each element's outermost atom lies at a depth of 0.0 Å for Sb and 0.8 Å for Al", "hse06_gap_eV": 1.55, "r2scan_rvv10_gap_without_spin_orbit_coupling_eV": 1.45, "spin_orbit_coupling_included": true, "bare_ionisation_energy_eV": 5.07, "bare_electron_affinity_eV": 3.51}, "film": {"formula": "Gd3NbO7", "space_group": "Cmcm", "lattice_lengths_A": [7.429, 10.543, 7.512], "face": "(100)", "cells_in_the_ending": 1, "outer_planes_before_relaxing": "O, Gd₂O₃ at 0.7 Å, Gd₂Nb₂O₆ at 2.3 Å (the cut goes through a plane of Gd₂O₄, and leaves it partly filled, with O)", "on_the_relaxed_bare_face": "each element's outermost atom lies at a depth of 0.0 Å for O, 0.3 Å for Gd and 2.1 Å for Nb", "note": "The lattice lengths are the unstrained crystal's, and the bare levels the strained film's.", "hse06_gap_eV": 4.26, "r2scan_rvv10_gap_without_spin_orbit_coupling_eV": 3.24, "spin_orbit_coupling_included": true, "bare_ionisation_energy_eV": 5.52, "bare_electron_affinity_eV": 1.26}, "fit": "1 cell of Gd₃NbO₇(100) on 3 of AlSb(110), with [001] along [1-1-2], in 80.6 Å² and 176 atoms; the film is strained by +1.3% and +0.5% in the plane and +0.1% along its normal", "values": {"valence_offset_eV": -3.46, "conduction_offset_eV": -0.75, "work_of_separation_J_per_m2": 1.59, "shortest_distance_across_A": 1.75, "interface_dipole_eV": -3.0, "alignment": "staggered (type II), with the lower conduction edge in Gd₃NbO₇ and the higher valence edge in AlSb"}, "standard_errors": {}, "definitions": {"valence_offset_eV": "The film's valence edge less the substrate's.", "conduction_offset_eV": "The film's conduction edge less the substrate's.", "work_of_separation_J_per_m2": "The energy to part the interface into two relaxed slabs, with the film still strained.", "shortest_distance_across_A": "The shortest distance between an atom of the substrate and one of the film.", "interface_dipole_eV": "How far joining raises the film's levels against the substrate's, from where a common vacuum level puts them."}, "search": ["the learned potential PET-MAD, with D3's dispersion, relaxed 80 placings of 3 pairs of endings, and has a work of separation of 1.60 J/m² for this one", "AlSb ends, before relaxing and in one cell of its face, in AlSb, AlSb at 2.2 Å", "Gd₃NbO₇ ends, before relaxing and in one cell of its face, in O, Gd₂O₃ at 0.7 Å, Gd₂Nb₂O₆ at 2.3 Å (the cut goes through a plane of Gd₂O₄, and leaves it partly filled, with O)", "the potential has no spin, and was given Y in place of Gd"], "other_endings": ["in the same DFT with Gd₃NbO₇ ending in Gd₂O₄, Gd₂Nb₂O₆ at 1.7 Å (the cut goes through a plane of Gd₄O₄, and leaves it partly filled, with Gd₂O₄), which ranks 0.25 J/m² behind: valence offset −3.22 eV, conduction offset −0.51 eV, dipole −3.57 eV and work of separation 1.33 J/m², with a bare ionisation energy of 4.71 eV for Gd₃NbO₇ and O–Al nearest across (its joined cell's furthest atom, of Al, moved 1.48 Å; less sure, for a rearranged joined cell and an unsettled relaxation)", "in the same DFT with Gd₃NbO₇ ending in Gd₂, O₄ at 0.5 Å, Gd₂Nb₂O₆ at 2.0 Å (the cut goes through a plane of Gd₄O₄, and leaves it partly filled, with Gd₂), which ranks 1.02 J/m² behind: valence offset −2.28 eV, conduction offset +0.43 eV, dipole −1.85 eV and work of separation 0.65 J/m², with a bare ionisation energy of 5.50 eV for Gd₃NbO₇ and O–Al nearest across (its joined cell's furthest atom, of O, moved 1.11 Å; less sure, for a rearranged bare slab)"], "bonding": "shortest distance across 1.75 Å (O–Al, the film's atom first); contacts within 1.17 times their covalent radii and 0.7 Å of both atoms' shortest: O–Al 6.2 per nm² at 1.75–1.85 Å, Gd–Sb 8.7 per nm² at 3.12–3.62 Å, Nb–Sb 1.2 per nm² at 3.17 Å, Gd–Al 2.5 per nm² at 3.55–3.65 Å", "structure": {"cell_A": [[4.359, 6.165, 0.0], [-8.719, 6.165, 0.0], [0.0, 0.0, 56.0]], "symbols": "Al Sb Al Sb Al Sb Al Sb Al Sb Al Sb Al Sb Al Sb Al Sb Al Sb Al Sb Al Sb Al Sb Al Sb Al Sb Al Sb Al Sb Al Sb Al Sb Al Sb Al Sb Al Sb Al Sb Al Sb Al Sb Al Sb Al Sb Al Sb Al Sb Al Sb Al Sb Al Sb Al Sb O Gd Gd O O O Gd Gd Nb Nb O O O O O O O O O O Gd Gd Gd Gd O O O O Gd Gd Nb Nb O O O O O O O O O O Gd Gd Gd Gd O O O O Gd Gd Nb Nb O O O O O O O O O O Gd Gd Gd Gd O O O O Gd Gd Nb Nb O O O O O O O O O O Gd Gd Gd Gd O O O O Gd Gd Nb Nb O O O O O O O O O Gd Gd O", "substrate_atoms": 66, "positions_from_the_learned_potential_A": [[-4.37, 6.65, 7.96], [-2.18, 7.9, 7.15], [-2.18, 9.22, 9.48], [-4.36, 10.77, 9.62], [-4.36, 6.19, 11.78], [-2.18, 7.74, 11.73], [-2.18, 9.25, 13.93], [-4.36, 10.79, 13.93], [-4.36, 6.17, 16.11], [-2.18, 7.71, 16.11], [-2.18, 9.25, 18.29], [-4.36, 10.79, 18.29], [-4.36, 6.17, 20.47], [-2.18, 7.71, 20.47], [-2.18, 9.25, 22.65], [-4.36, 10.79, 22.65], [-4.33, 6.26, 24.7], [-2.1, 7.66, 24.81], [-2.3, 9.37, 26.81], [-4.42, 10.87, 27.2], [-2.18, 6.74, 30.89], [-1.47, 8.43, 29.15], [-0.01, 0.49, 7.96], [-6.54, 7.9, 7.15], [-6.54, 9.22, 9.48], [0.0, 4.61, 9.62], [-0.0, 0.02, 11.78], [-6.54, 7.74, 11.73], [-6.54, 9.25, 13.93], [0.0, 4.62, 13.93], [0.0, 0.0, 16.11], [-6.54, 7.71, 16.11], [-6.54, 9.25, 18.29], [0.0, 4.62, 18.29], [-8.72, 6.17, 20.47], [-6.54, 7.71, 20.47], [2.18, 3.08, 22.65], [0.0, 4.62, 22.65], [4.26, 6.1, 24.91], [-6.61, 7.61, 24.71], [-6.27, 9.01, 26.88], [0.16, 4.47, 27.14], [-8.01, 6.7, 29.75], [-5.59, 6.92, 28.55], [-0.01, 6.65, 7.96], [-2.18, 1.73, 7.15], [-2.18, 3.06, 9.48], [-4.36, 4.61, 9.62], [-0.0, 6.19, 11.78], [-2.18, 1.57, 11.73], [-2.18, 3.08, 13.93], [-4.36, 4.62, 13.93], [0.0, 6.17, 16.11], [-2.18, 1.54, 16.11], [-2.18, 3.08, 18.29], [-4.36, 4.62, 18.29], [0.0, 6.17, 20.47], [-2.18, 1.54, 20.47], [-2.18, 3.08, 22.65], [-4.36, 4.62, 22.65], [0.08, 6.09, 24.9], [-2.2, 1.62, 24.92], [-2.19, 3.12, 27.19], [-4.46, 4.76, 26.85], [0.47, 6.79, 28.44], [-1.75, 1.69, 29.45], [1.43, 6.89, 48.85], [2.41, 5.19, 48.62], [-5.23, 4.72, 48.55], [-4.47, 11.92, 47.64], [-2.69, 9.84, 48.45], [-5.19, 6.9, 48.55], [-1.11, 4.32, 46.55], [0.82, 7.63, 46.93], [-5.53, 7.41, 46.78], [-3.52, 10.47, 46.85], [-3.91, 3.75, 47.27], [1.06, 4.56, 47.15], [-6.16, 5.45, 46.7], [-5.15, 9.31, 47.03], [-1.52, 2.21, 46.52], [-1.16, 6.53, 46.7], [-2.5, 9.48, 45.46], [-4.33, 6.82, 45.5], [-4.48, 11.18, 45.18], [-6.93, 7.9, 45.57], [-4.73, 4.36, 45.19], [2.13, 4.14, 45.21], [-2.13, 7.3, 44.96], [-0.42, 1.08, 45.07], [-0.03, 8.4, 44.66], [-2.53, 4.78, 44.72], [1.73, 6.33, 44.72], [-0.01, 3.81, 44.63], [-5.68, 7.33, 43.24], [-3.5, 10.41, 43.24], [-1.31, 4.25, 43.24], [0.87, 7.34, 43.24], [-8.0, 6.62, 43.24], [-3.35, 8.05, 43.24], [-1.81, 2.31, 43.24], [-0.81, 6.19, 43.24], [-5.65, 5.02, 43.24], [-5.7, 9.65, 43.24], [1.83, 6.39, 41.79], [-0.08, 3.7, 41.79], [-0.1, 8.28, 41.79], [-2.56, 4.81, 41.79], [-0.36, 1.27, 41.5], [-2.27, 7.23, 41.51], [2.09, 4.15, 41.26], [-4.72, 4.35, 41.26], [-4.46, 11.37, 40.97], [-6.91, 7.89, 40.97], [-2.54, 9.47, 40.98], [-4.44, 6.78, 40.98], [-1.32, 4.25, 39.52], [0.86, 7.33, 39.52], [-5.67, 7.34, 39.52], [-3.49, 10.42, 39.52], [-3.64, 3.54, 39.52], [1.01, 4.96, 39.52], [-6.17, 5.39, 39.53], [-5.17, 9.28, 39.52], [-1.29, 1.94, 39.52], [-1.34, 6.57, 39.52], [-2.53, 9.47, 38.07], [-4.44, 6.78, 38.07], [-4.46, 11.37, 38.08], [-6.91, 7.89, 38.08], [-4.72, 4.35, 37.79], [2.09, 4.15, 37.79], [-2.27, 7.23, 37.54], [-0.36, 1.27, 37.54], [-0.1, 8.28, 37.25], [-2.55, 4.81, 37.26], [1.82, 6.39, 37.26], [-0.08, 3.7, 37.26], [-5.69, 7.32, 35.9], [-3.51, 10.43, 36.13], [-1.28, 4.31, 35.86], [0.9, 7.38, 35.86], [-7.91, 6.62, 35.87], [-3.31, 8.13, 35.81], [-1.77, 2.3, 35.8], [-0.85, 6.23, 35.79], [-5.71, 4.88, 35.85], [-5.7, 9.68, 35.83], [1.77, 6.32, 34.36], [-0.03, 3.78, 34.37], [-0.0, 8.33, 34.4], [-2.54, 4.76, 34.31], [-0.28, 1.34, 34.17], [-2.42, 7.15, 34.1], [2.11, 4.16, 33.85], [-4.75, 4.31, 33.88], [-4.33, 11.38, 33.67], [-6.8, 8.0, 33.66], [-2.45, 9.27, 33.2], [-4.68, 6.65, 33.93], [-1.36, 4.14, 32.31], [0.96, 7.4, 32.42], [-5.62, 7.33, 32.26], [-3.47, 10.54, 32.29], [-3.7, 3.5, 32.08], [1.21, 4.83, 31.82], [-6.09, 5.35, 31.98], [-5.08, 9.32, 32.05], [-1.36, 2.01, 32.5], [-1.16, 6.58, 32.33], [-3.85, 6.88, 31.53], [-4.21, 11.38, 30.65], [-7.03, 7.84, 30.88], [-4.27, 4.66, 30.4], [2.44, 4.05, 30.32], [-2.19, 5.07, 30.39]], "relaxed_positions_A": [[-4.37, 6.65, 7.96], [-2.18, 7.9, 7.15], [-2.18, 9.22, 9.48], [-4.36, 10.77, 9.62], [-4.36, 6.19, 11.78], [-2.18, 7.74, 11.73], [-2.18, 9.25, 13.93], [-4.36, 10.79, 13.93], [-4.36, 6.17, 16.11], [-2.18, 7.71, 16.11], [-2.18, 9.25, 18.29], [-4.36, 10.79, 18.29], [-4.36, 6.17, 20.47], [-2.18, 7.71, 20.47], [-2.18, 9.25, 22.65], [-4.36, 10.79, 22.65], [-4.31, 6.18, 24.82], [-2.15, 7.71, 24.81], [-2.23, 9.55, 26.73], [-4.42, 10.98, 27.16], [-2.33, 6.9, 30.87], [-1.68, 8.58, 29.12], [-0.01, 0.49, 7.96], [-6.54, 7.9, 7.15], [-6.54, 9.22, 9.48], [0.0, 4.61, 9.62], [-0.0, 0.02, 11.78], [-6.54, 7.74, 11.73], [-6.54, 9.25, 13.93], [0.0, 4.62, 13.93], [0.0, 0.0, 16.11], [-6.54, 7.71, 16.11], [-6.54, 9.25, 18.29], [0.0, 4.62, 18.29], [-8.72, 6.17, 20.47], [-6.54, 7.71, 20.47], [2.18, 3.08, 22.65], [0.0, 4.62, 22.65], [4.32, 6.11, 24.87], [-6.56, 7.64, 24.79], [-6.36, 9.21, 26.91], [0.02, 4.5, 27.08], [-8.37, 6.84, 30.2], [-6.18, 7.63, 29.13], [-0.01, 6.65, 7.96], [-2.18, 1.73, 7.15], [-2.18, 3.06, 9.48], [-4.36, 4.61, 9.62], [-0.0, 6.19, 11.78], [-2.18, 1.57, 11.73], [-2.18, 3.08, 13.93], [-4.36, 4.62, 13.93], [0.0, 6.17, 16.11], [-2.18, 1.54, 16.11], [-2.18, 3.08, 18.29], [-4.36, 4.62, 18.29], [0.0, 6.17, 20.47], [-2.18, 1.54, 20.47], [-2.18, 3.08, 22.65], [-4.36, 4.62, 22.65], [0.02, 6.15, 24.85], [-2.16, 1.54, 24.84], [-2.28, 3.06, 27.04], [-4.32, 4.78, 27.04], [0.06, 6.71, 28.54], [-2.08, 1.62, 29.41], [1.36, 7.06, 48.89], [2.34, 5.36, 48.65], [-5.29, 4.89, 48.58], [-4.54, 12.1, 47.68], [-2.76, 10.01, 48.49], [-5.26, 7.07, 48.59], [-1.18, 4.5, 46.59], [0.75, 7.8, 46.97], [-5.59, 7.59, 46.81], [-3.59, 10.64, 46.89], [-3.98, 3.92, 47.3], [0.99, 4.73, 47.19], [-6.23, 5.62, 46.74], [-5.22, 9.48, 47.06], [-1.59, 2.38, 46.56], [-1.22, 6.7, 46.74], [-2.56, 9.65, 45.5], [-4.4, 7.0, 45.54], [-4.54, 11.35, 45.21], [-6.99, 8.07, 45.6], [-4.8, 4.53, 45.22], [2.06, 4.31, 45.25], [-2.19, 7.47, 45.0], [-0.49, 1.26, 45.1], [-0.1, 8.57, 44.7], [-2.6, 4.95, 44.75], [1.66, 6.5, 44.76], [-0.08, 3.99, 44.67], [-5.75, 7.51, 43.27], [-3.56, 10.59, 43.28], [-1.38, 4.43, 43.28], [0.8, 7.51, 43.28], [-8.07, 6.8, 43.28], [-3.41, 8.22, 43.28], [-1.88, 2.48, 43.28], [-0.88, 6.37, 43.28], [-5.71, 5.19, 43.28], [-5.77, 9.82, 43.28], [1.76, 6.56, 41.83], [-0.14, 3.87, 41.83], [-0.17, 8.46, 41.83], [-2.62, 4.98, 41.83], [-0.43, 1.44, 41.54], [-2.34, 7.41, 41.55], [2.02, 4.32, 41.29], [-4.79, 4.52, 41.3], [-4.53, 11.54, 41.01], [-6.98, 8.06, 41.01], [-2.6, 9.64, 41.01], [-4.51, 6.95, 41.02], [-1.39, 4.42, 39.56], [0.8, 7.5, 39.56], [-5.74, 7.51, 39.56], [-3.56, 10.59, 39.56], [-3.71, 3.71, 39.56], [0.95, 5.14, 39.56], [-6.24, 5.56, 39.56], [-5.24, 9.45, 39.56], [-1.36, 2.11, 39.56], [-1.41, 6.74, 39.56], [-2.6, 9.65, 38.11], [-4.5, 6.95, 38.11], [-4.53, 11.54, 38.11], [-6.98, 8.06, 38.11], [-4.79, 4.53, 37.82], [2.02, 4.32, 37.83], [-2.34, 7.41, 37.58], [-0.43, 1.44, 37.58], [-0.17, 8.46, 37.29], [-2.62, 4.98, 37.29], [1.76, 6.56, 37.3], [-0.15, 3.87, 37.3], [-5.73, 7.52, 35.87], [-3.59, 10.63, 36.08], [-1.36, 4.43, 35.84], [0.82, 7.51, 35.86], [-7.99, 6.8, 35.89], [-3.43, 8.29, 35.84], [-1.9, 2.49, 35.84], [-0.9, 6.38, 35.84], [-5.74, 5.09, 35.85], [-5.77, 9.89, 35.88], [1.68, 6.51, 34.39], [-0.09, 3.93, 34.42], [-0.14, 8.46, 34.41], [-2.59, 4.94, 34.33], [-0.19, 1.46, 34.01], [-2.43, 7.34, 34.12], [2.08, 4.33, 33.82], [-4.8, 4.46, 33.82], [-4.43, 11.45, 33.77], [-6.74, 8.23, 33.84], [-2.61, 9.47, 33.22], [-4.71, 6.83, 33.84], [-1.41, 4.34, 32.26], [0.87, 7.57, 32.4], [-5.74, 7.49, 32.27], [-3.49, 10.83, 32.28], [-3.72, 3.66, 32.03], [1.06, 4.99, 31.82], [-6.0, 5.33, 31.99], [-5.25, 9.45, 32.08], [-1.45, 2.19, 32.47], [-1.29, 6.79, 32.29], [-3.99, 6.95, 31.46], [-4.26, 11.23, 30.52], [-7.77, 6.99, 31.94], [-4.37, 4.83, 30.29], [2.37, 4.4, 30.19], [-2.21, 5.24, 30.33]], "largest_force_eV_per_A": 0.087}, "notes_on_the_results": {"warnings": ["Gd₃NbO₇'s bare levels, and so the dipole, are those of its partly filled plane, and may be far from a real surface's. So may the line-up, where the crystals hardly bond.", "The joined cell has rearranged, moving an atom of Al in AlSb by 2.7 Å and an atom of O in Gd₃NbO₇ by 1.8 Å, and another search could end elsewhere.", "The crystals have begun to react or mix, and the values include that. These atoms have lost at least half of their shortest bonds to their own crystal, and are bonded to the other: 1 Al of AlSb (from Sb to O).", "Alone, the slab of Gd₃NbO₇ has rearranged, moving an atom of O by 1.2 Å, much as in the joined cell. Its bare levels are that slab's, and the work is measured against it.", "Relaxation hadn't settled in the joined cell (0.09 eV/Å)."]}, "run_times": ["structure search with the learned potential PET-MAD and D3 (176 atoms): 647 s on 16 vCPUs (Intel Xeon).", "r²SCAN+rVV10 potentials and edges of a bulk crystal in our DFT code (2 atoms): 8 s on 16 vCPUs (AMD EPYC).", "HSE06 band edges of a bulk crystal in our DFT code (2 atoms): 15 s on 16 vCPUs (AMD EPYC).", "r²SCAN+rVV10 potentials and edges of a bulk crystal in our DFT code (22 atoms): 8 s on 16 vCPUs (AMD EPYC).", "HSE06 band edges of a bulk crystal in our DFT code (22 atoms): 48 s on 60 vCPUs (AMD EPYC).", "r²SCAN+rVV10 relaxation of a slab in our DFT code, 11 runs (110 to 176 atoms): 483 to 4,828 s each on 16 vCPUs (Intel Xeon).", "r²SCAN+rVV10 single point of a slab in our DFT code, 6 runs (110 to 176 atoms): 286 to 2,688 s each on 16 vCPUs (Intel Xeon).", "r²SCAN+rVV10 relaxation of a slab in our DFT code (66 atoms): 46 s on 16 vCPUs (Intel Xeon).", "r²SCAN+rVV10 single point of a slab in our DFT code (66 atoms): 61 s on 16 vCPUs (Intel Xeon)."]}